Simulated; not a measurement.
{"formula": "KCaReH9", "space_group": "Pnma", "property": "Bader charges", "method": {"name": "r²SCAN, with Bader's analysis of the density", "program": "our DFT code", "known_error": "In our tests on over 100 crystals, our DFT code's and VASP's mean charges of an element differed by 0.01 e in the median, and by about 0.3 e at most, in perchlorates, where our DFT code's match a calculation with all the electrons."}, "notes": ["Sites are numbered by element in the order of the structure's list, and are given only where an element's atoms differ by 0.05 e or more.", "A Bader charge is not an oxidation state: in a salt it's usually smaller, and in an alloy it also counts how the atoms share the space.", "Our own script averages the atoms' charges, and gives any maximum of the density on a bond between two like atoms of a non-metal or metalloid to those atoms.", "Electrons between the atoms, as in an electride, count as an atom's unless the density has a maximum there.", "The values leave out spin–orbit coupling."], "structure": {"cell": {"a": 9.3, "b": 5.081, "c": 9.989}, "sites": [["K", "4c", 0.0285, 0.25, 0.1542], ["Ca", "4c", 0.1231, 0.25, 0.5705], ["Re", "4c", 0.2731, 0.25, 0.8653], ["H", "4c", 0.0949, 0.25, 0.8489], ["H", "4c", 0.3774, 0.25, 0.0245], ["H", "4c", 0.3659, 0.25, 0.7198], ["H", "8d", 0.0914, 0.5052, 0.3703], ["H", "8d", 0.1994, 0.0243, 0.9729], ["H", "8d", 0.2177, -0.0007, 0.7656]], "relaxed_in": "r²SCAN", "starting_structure": "a guess, made by putting other elements into another crystal's structure, and relaxing or resizing it with learned potentials"}, "values": {"mean_charges_e": {"K": 0.81, "Ca": 1.48, "Re": 1.11, "H": -0.38}, "charges_of_unlike_sites_e": {"H1": -0.28, "H2": -0.44, "H3": -0.32, "H4": -0.44, "H5": -0.41, "H6": -0.34}, "mean_basin_volumes_Å3": {"K": 19.4, "Ca": 13.5, "Re": 13.6, "H": 7.9}}, "ground_state": {"method": "r²SCAN", "program": "our DFT code", "energy_above_hull_meV_per_atom": 52, "magnetic_order": "none"}, "notes_on_the_results": {"notes": ["The remaining notes are on the crystal's structure and ground state.", "The ground state's Fermi level lies about 0.6 eV above a gap of about 4.3 eV, with 4 electrons between them for every 48 atoms."]}, "run_times": {"this_property": ["Our DFT code, r²SCAN single point with Bader charges (48 atoms, 192 k-points): 34 s on 16 vCPUs (Intel Xeon)."]}}